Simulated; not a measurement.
{"material": "SiC₂N₄(100) on NbN(100)", "what": "A dielectric film's permittivity, and the inverse capacitance of its ideal interface, calculated in r²SCAN+rVV10", "method": "The two crystals were to be joined by the learned potential PET-MAD, and then relaxed and gated in r²SCAN+rVV10.", "no_value": "The search with the learned potential PET-MAD found no abrupt interface. In its best placings, atoms crossed it, moved far, formed molecules or collapsed together.", "bulk_crystal": {"method": "The dielectric response of the film's bulk crystal in r²SCAN+rVV10, along the film's normal, at 0 K and in a fixed cell", "program": "dft", "known_error": "Against measurements, the electronic value was 5% too high on average (41 crystals). The static one was a median of 5% off (43), but up to 60% too high where a mode is soft, and over three times too high in rutile.", "why_null": "The crystal has an unstable mode at 0 K, and so no static permittivity.", "pressure_at_this_lattice_GPa": -0.1, "static_permittivity": null, "electronic_permittivity": 2.49}, "run_times": ["structure search with the learned potential PET-MAD and D3, with no result: 254 s on 16 vCPUs (Intel Xeon).", "r²SCAN+rVV10 dielectric response of the bulk crystal (14 atoms): 50 s on 16 vCPUs (AMD EPYC)."]}